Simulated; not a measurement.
{"material": "amorphous Si₇₄Al₂₁Ti₅ oxynitride with 17% N", "family": "silicate, aluminate and oxynitride glasses", "design": {"Al": 21, "Mg": 0, "Sr": 0, "La": 0, "Y": 0, "Sc": 0, "Ta": 0, "Ti": 5, "nitrogen": 17}, "nominal_atomic_percent": {"Si": 26.94, "Al": 7.65, "Ti": 1.82, "O": 52.78, "N": 10.81}, "method": "One small cell of this glass, which a learned potential quenched from the melt. r²SCAN in the DFT code relaxed the atoms without spin, in a cell whose volume the potential had set, and HSE06 was run on the result. A gap lies between a cell's highest filled and lowest empty levels at Γ, so tail and defect states count. The formation energy is from the elements' crystals and O₂ and N₂ molecules, with no correction. The quench is many orders of magnitude faster than any real melt's, and the glass has no hydrogen or pores, so a deposited film may be denser or lighter. This composition may crystallise, unmix or lose nitrogen when it is really melted.", "check_against_measurements": "None of these values has been checked against measurements.", "atoms_in_the_cell": {"Al": 7, "N": 9, "O": 43, "Si": 22, "Ti": 1}, "shows_crystalline_order": false, "formation_energy_ev_per_atom": -2.567, "r2scan_gap_ev": 2.815, "hse06_gap_ev": 3.991, "relaxation": {"converged": true, "steps": 12, "energy_change_ev": -0.164, "largest_force_left_ev_per_angstrom": 0.06}, "structure_from_the_learned_potential": {"cubic_cell_side_angstrom": 10.357, "positions_angstrom": {"Al": [[7.193, 1.603, 2.841], [1.189, 7.849, 2.176], [4.494, 7.963, 4.215], [3.569, 2.337, 8.288], [0.852, 5.686, 0.467], [7.533, 8.689, 4.283], [9.311, 10.055, 2.281]], "N": [[3.908, 0.447, 8.191], [9.853, 3.964, 7.221], [2.408, 0.102, 5.519], [4.237, 4.316, 2.588], [3.119, 7.656, 5.507], [8.69, 7.51, 5.122], [5.392, 1.759, 3.024], [4.679, 6.67, 2.951], [0.636, 2.575, 5.076]], "O": [[9.487, 1.3, 8.061], [6.914, 4.465, 10.136], [1.149, 4.046, 0.892], [8.092, 5.939, 2.708], [3.212, 2.299, 1.208], [0.824, 1.415, 0.568], [0.267, 9.724, 9.256], [7.815, 0.504, 1.514], [8.546, 1.982, 5.787], [5.435, 9.964, 0.014], [7.863, 5.859, 8.151], [0.636, 8.698, 6.112], [9.565, 5.333, 9.712], [4.362, 9.571, 3.511], [6.989, 0.045, 3.96], [6.487, 4.866, 4.434], [2.203, 2.791, 9.186], [4.078, 5.919, 0.157], [7.945, 10.06, 9.486], [6.104, 7.96, 4.822], [0.421, 9.398, 1.429], [4.959, 3.271, 8.629], [7.783, 7.006, 0.354], [5.098, 0.581, 5.664], [2.195, 6.423, 1.816], [6.594, 1.94, 10.24], [7.474, 2.977, 8.002], [10.155, 6.685, 7.336], [8.399, 8.529, 2.555], [3.462, 5.982, 7.74], [1.706, 5.112, 5.933], [9.775, 0.435, 3.773], [10.192, 6.857, 1.502], [1.44, 8.571, 3.659], [8.532, 2.586, 3.309], [9.673, 4.867, 4.738], [4.174, 5.22, 5.302], [2.689, 9.885, 0.116], [3.12, 2.203, 6.479], [2.913, 2.201, 3.782], [3.945, 8.141, 9.105], [8.86, 9.062, 7.372], [1.713, 6.571, 9.599]], "Si": [[5.325, 0.368, 4.047], [1.12, 10.236, 0.169], [8.837, 2.551, 7.271], [3.974, 2.633, 2.611], [3.286, 6.646, 9.227], [9.464, 5.417, 7.998], [1.85, 2.705, 0.386], [3.062, 6.056, 6.146], [7.866, 5.691, 9.773], [2.142, 1.775, 5.113], [9.235, 10.126, 8.503], [4.027, 9.709, 9.504], [6.876, 0.381, 0.102], [9.623, 7.958, 6.445], [3.727, 0.521, 6.524], [0.404, 4.178, 5.737], [9.487, 1.898, 4.443], [3.779, 5.833, 1.783], [1.916, 8.822, 5.17], [4.989, 5.231, 3.883], [6.425, 3.182, 9.218], [8.589, 7.102, 1.762]], "Ti": [[8.116, 5.767, 4.503]]}}, "structure_relaxed_by_dft": {"cubic_cell_side_angstrom": 10.357, "positions_angstrom": {"Al": [[7.176, 1.605, 2.872], [1.185, 7.828, 2.212], [4.591, 7.912, 4.17], [3.568, 2.365, 8.275], [0.847, 5.688, 0.462], [7.588, 8.726, 4.312], [9.349, 10.089, 2.269]], "N": [[3.902, 0.46, 8.198], [9.885, 3.962, 7.266], [2.395, 0.121, 5.498], [4.182, 4.284, 2.547], [3.22, 7.675, 5.471], [8.768, 7.604, 5.134], [5.372, 1.737, 3.012], [4.641, 6.632, 2.906], [0.624, 2.656, 5.041]], "O": [[9.553, 1.32, 8.113], [6.884, 4.447, 10.173], [1.18, 4.051, 0.901], [8.067, 5.981, 2.744], [3.221, 2.257, 1.163], [0.829, 1.417, 0.569], [0.327, 9.72, 9.266], [7.816, 0.528, 1.524], [8.579, 1.958, 5.824], [5.473, 9.929, 10.339], [7.831, 5.81, 8.18], [0.786, 8.618, 6.232], [9.544, 5.309, 9.738], [4.42, 9.524, 3.52], [6.978, 0.053, 3.999], [6.43, 4.868, 4.396], [2.191, 2.804, 9.163], [4.025, 5.879, 0.103], [8.005, 10.07, 9.511], [6.255, 7.735, 4.684], [0.464, 9.409, 1.442], [4.968, 3.293, 8.616], [7.759, 6.976, 0.377], [5.082, 0.545, 5.671], [2.174, 6.425, 1.779], [6.557, 1.923, 10.229], [7.512, 2.969, 8.039], [10.108, 6.676, 7.378], [8.426, 8.569, 2.533], [3.408, 5.973, 7.705], [1.624, 5.225, 5.865], [9.769, 0.46, 3.785], [10.173, 6.873, 1.489], [1.397, 8.557, 3.697], [8.505, 2.596, 3.331], [9.469, 4.906, 4.885], [4.095, 5.164, 5.248], [2.738, 9.898, 0.138], [3.127, 2.204, 6.466], [2.898, 2.169, 3.757], [3.919, 8.131, 9.077], [8.932, 9.105, 7.37], [1.671, 6.574, 9.563]], "Si": [[5.307, 0.367, 4.054], [1.17, 10.243, 0.182], [8.879, 2.545, 7.306], [3.949, 2.611, 2.579], [3.241, 6.634, 9.19], [9.441, 5.403, 8.031], [1.857, 2.709, 0.368], [3.055, 6.075, 6.1], [7.847, 5.663, 9.799], [2.123, 1.802, 5.105], [9.3, 10.142, 8.529], [4.048, 9.694, 9.486], [6.891, 0.375, 0.098], [9.703, 7.976, 6.464], [3.709, 0.531, 6.528], [0.341, 4.254, 5.731], [9.478, 1.934, 4.449], [3.754, 5.805, 1.738], [1.977, 8.812, 5.179], [4.933, 5.199, 3.839], [6.423, 3.178, 9.215], [8.575, 7.115, 1.783]], "Ti": [[7.963, 5.897, 4.553]]}}, "run_times": ["a learned potential's quench at 7 K/ps in LAMMPS, 4 melts to a run, 4 runs (398 to 401 atoms): 4,275 to 4,811 s each on 4 vCPUs (AMD EPYC).", "a learned potential's quench of 6 small cells in LAMMPS (77 atoms): 258 s on 4 vCPUs (AMD EPYC).", "r²SCAN relaxation, 6 runs (77 to 82 atoms): 24 to 71 s each on 16 vCPUs (AMD EPYC, Intel Xeon).", "r²SCAN single point, 6 runs (77 to 82 atoms): 5 to 9 s each on 16 vCPUs (AMD EPYC, Intel Xeon).", "HSE06 single point, 6 runs (77 to 82 atoms): 17 to 28 s each on 16 vCPUs (AMD EPYC, Intel Xeon)."]}